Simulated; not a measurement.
{"step": "AlCl4* → AlCl3* + Cl*", "face": "RhAl(110)", "method": "r²SCAN+rVV10 single points in two plane-wave PAW programs, our DFT code and VASP 6.6.1 (at 600 eV, mostly on its GW or hard potentials, with real-space projectors and from a rough start in RPBE), on a saddle and the minima on its two sides, as rev-vdW-DF2 made them from a learned potential's path. They share the slab of 64 atoms, the k-mesh and the smearing. Both values are without spin, so that they can be compared. rev-vdW-DF2 found no moment at the saddle, though r²SCAN may have a lower, magnetic state. The minima needn't be the lowest states of the reactants and products, and a star marks what is adsorbed. This tests the programs, and says nothing of the functional's own error.", "bonded": {"before": "Cl to 1 Al; Cl to 1 Rh (×2)", "top": "Al to 1 Rh; Cl to 1 Al; Cl to 1 Rh (×2)", "after": "Al to 2 Al and 2 Rh; Cl to 1 Al; Cl to 1 Rh; Cl to 1 Al and 2 Rh"}, "top_above_the_minimum_before_it_eV": {"our DFT code": 0.545, "VASP": 0.553, "difference": "0.008 eV, 1.5% of their mean size"}, "top_above_the_minimum_after_it_eV": {"our DFT code": 0.74, "VASP": 0.746, "difference": "0.006 eV, 0.8% of their mean size"}, "run_times": ["r²SCAN+rVV10 single point on a slab in our DFT code, with a search for lower electronic states, 3 runs (69 atoms): 118 to 308 s each on 16 vCPUs (AMD EPYC, Intel Xeon)."]}